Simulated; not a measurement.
{"formula": "Fr2TlScF6", "space_group": "Fm-3m", "property": "orbital make-up of the electronic states", "method": {"name": "r²SCAN, with Löwdin's projections of the states", "program": "our DFT code", "known_error": "In our tests on 61 crystals, our DFT code and VASP agreed within 0.05 eV on a centre and 1 point on a share nine times in ten, but another choice of orbitals often changes a share by 10 to 60% of itself, and typically moves a centre by 0.1 eV, or by 0.3 for an early metal's d and 0.7 for a metal's p."}, "notes": ["Our DFT code projects the states on free atoms' orbitals, made orthogonal by Löwdin's method, and our own script averages over energy, so counts and shares are approximate.", "A shell's centre is the mean energy of the middle 80% of its filled states, over all its element's atoms, and its marks are the means around their 10% and 90% points. Its count includes its share of the bonds, so a formally empty shell has one too.", "What a shell has below the lowest energy that is counted, as in the 2s bands of N, O and F, is left out, so its count can be short.", "Energies are from the valence-band top, and states are counted down to −12 eV, or −17 for Tl 6s. A shell may have gaps between its marks, so its centre is a mean and needn't be a level. Weight in a distant band can pull a mark far out, and the centre too.", "The shares of the highest filled and the lowest empty state are means over any states that are degenerate with them. Those within 0.3 eV can differ, since a flatter band nearby can outweigh that state.", "The rest of the states lies in shells that aren't named, such as most elements' outer s, or in no orbital, as between the atoms. Most metals' empty p shells aren't projected on, so their neighbours' counts and shares take in part of that weight.", "The d shell of Sc is wide enough to take in part of the neighbours' states, so its weight in the filled states can be too high.", "These states are calculated without spin–orbit coupling, which would split Tl 6p.", "The remaining notes are on the crystal's structure and ground state.", "Nearly all the compounds of Fr from which the hull is built are copies of like elements' compounds, so a missing competing phase is likelier than usual.", "The gap of a halide in r²SCAN is typically 25 to 35% too narrow, by our tests.", "With spin–orbit coupling a gap in r²SCAN is usually too narrow, so it needn't be nearer the real one than the gap without."], "values": {"filled_shells": {"Tl 6s": {"electrons_per_atom": 1.9, "centre_eV": -1.83, "lower_mark_eV": -4.8, "upper_mark_eV": -0.1}, "Tl 6p": {"electrons_per_atom": 0.5, "centre_eV": -3.68, "lower_mark_eV": -5.3, "upper_mark_eV": -2.2}, "Sc 3d": {"electrons_per_atom": 1.1, "centre_eV": -3.08, "lower_mark_eV": -4.4, "upper_mark_eV": -2.2}, "F 2p": {"electrons_per_atom": 5.7, "centre_eV": -2.41, "lower_mark_eV": -3.6, "upper_mark_eV": -1.7}}, "shares_within_0.3_eV_of_the_valence_band_top_percent": {"Tl 6s": 52, "F 2p": 41, "Sc 3d": 2, "the rest": 5}, "shares_within_0.3_eV_of_the_conduction_band_bottom_percent": {"Tl 6p": 56, "Sc 3d": 11, "F 2p": 4, "Tl 6s": 1, "the rest": 29}, "shares_of_the_highest_filled_state_percent": {"Tl 6s": 50, "F 2p": 46, "the rest": 4}, "shares_of_the_lowest_empty_state_percent": {"Tl 6p": 58, "Sc 3d": 6, "F 2p": 3, "Tl 6s": 1, "the rest": 32}}, "structure": {"cell": {"a": 9.441}, "sites": [["Fr", "8c", 0.25, 0.25, 0.25], ["Tl", "4a", 0, 0, 0], ["Sc", "4b", 0.5, 0.5, 0.5], ["F", "24e", 0.2858, 0, 0]], "relaxed_in": "r²SCAN", "starting_structure": "a guess, made by putting other elements into another crystal's structure, with its cell estimated from like compounds, by learned potentials and a fit to DFT's volumes"}, "ground_state": {"method": "r²SCAN", "program": "our DFT code", "energy_above_hull_meV_per_atom": 0, "magnetic_order": "none"}, "run_times": {"this_property": ["Our DFT code, r²SCAN single point with density of states (10 atoms, 5×5×5 k-mesh, 10×10×10 k-mesh for the density of states): 14 s on 16 vCPUs (Intel Xeon)."]}}